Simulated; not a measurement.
{"series": "The wires of MoP (WC type) along [0001]", "what_changes": "the diameter, and with it the cross-section's shape and any surplus element", "about": "These values are gathered from the members' own records, and the series may have further members that aren't given here. A pair of members is compared in the methods that have both. The methods disagree on it if two put it in opposite orders, each by more than any stated margin, and it's otherwise too close to tell if one is within that margin. Signs are counted likewise. A percentage is null where the mean size is within the margin. Agreement between methods doesn't show that they're right.", "quantities": [{"quantity": "the ballistic conductance per area along [0001], in 1/(fΩ m²)", "methods_and_checks": [{"for": ["0.48 nm, of Mo2P2", "0.59 nm, of Mo3P3", "0.76 nm, of Mo5P5", "1.18 nm, of Mo12P12", "1.56 nm, of Mo21P21"], "about": "Plane-wave DFT in VASP, for perfect, free-standing cuts through the crystal, relaxed in r²SCAN in their shortest repeat, and scaled to each other method's lattice. PBEsol+SOC has spin–orbit coupling. Sizes are nominal. The ballistic conductance counts the open channels at 300 K, and isn't a resistivity. It hasn't been checked against measurements."}, {"for": ["0.96 nm, of Mo8P8", "2.05 nm, of Mo37P36"], "about": "Plane-wave DFT in VASP, for perfect, free-standing cuts through the crystal, relaxed in r²SCAN in their shortest repeat, and scaled to each other method's lattice. Sizes are nominal. The ballistic conductance counts the open channels at 300 K, and isn't a resistivity. It hasn't been checked against measurements."}], "members": [{"member": "0.48 nm, of Mo2P2", "note": "An atom moved by 1.1 Å from the ideal cut, so this has partly rebuilt itself, and may no longer have the named faces or the crystal's packing. In r²SCAN, PBEsol, RPBE and PBEsol+SOC it has a gap, so only thermal carriers conduct, and their number is very unsure, as these functionals usually underestimate gaps. The work function is then counted from within that gap.", "r²SCAN": 0.0, "PBEsol": 0.0018, "RPBE": 0.001, "PBEsol+SOC": 0.0017}, {"member": "0.59 nm, of Mo3P3", "note": "In PBEsol, RPBE and PBEsol+SOC the conductance changes by over half within 0.1 eV of the chemical potential, so a small error in the levels would move it much.", "r²SCAN": 0.287, "PBEsol": 0.305, "RPBE": 0.3, "PBEsol+SOC": 0.302}, {"member": "0.76 nm, of Mo5P5", "note": "It has moments in r²SCAN, unlike the bulk in these runs. r²SCAN tends to overestimate a metal's moments, so they may be too large or spurious. The methods differ by over half on the largest moment, which is part of their spread. In r²SCAN two starts ended in different states of the spins, and this is the lowest that we found. PBEsol's state has some spin, which PBEsol+SOC leaves out, so their difference needn't have the size, or even the sign, of spin–orbit coupling's own effect.", "r²SCAN": 0.574, "PBEsol": 0.626, "RPBE": 0.593, "PBEsol+SOC": 0.627}, {"member": "0.96 nm, of Mo8P8", "note": "It has moments in r²SCAN, unlike the bulk in these runs. r²SCAN tends to overestimate a metal's moments, so they may be too large or spurious. The methods differ by over half on the largest moment, which is part of their spread.", "r²SCAN": 0.378, "PBEsol": 0.54, "RPBE": 0.479}, {"member": "1.18 nm, of Mo12P12", "note": "It has moments in r²SCAN, unlike the bulk in these runs. r²SCAN tends to overestimate a metal's moments, so they may be too large or spurious. The methods differ by over half on the largest moment, which is part of their spread. In r²SCAN two starts ended in different states of the spins, and this is the lowest that we found. ", "r²SCAN": 0.614, "PBEsol": 0.774, "RPBE": 0.735, "PBEsol+SOC": 0.752}, {"member": "1.56 nm, of Mo21P21", "note": "It has moments in r²SCAN, unlike the bulk in these runs. r²SCAN tends to overestimate a metal's moments, so they may be too large or spurious. The methods differ by over half on the largest moment, which is part of their spread. Its moments gain only 24 meV, on few k-points, and weren't checked on denser ones, which removed some such gains in other wires. PBEsol's state has some spin, which PBEsol+SOC leaves out, so their difference needn't have the size, or even the sign, of spin–orbit coupling's own effect.", "r²SCAN": 0.42, "PBEsol": 0.594, "RPBE": 0.517, "PBEsol+SOC": 0.551}, {"member": "2.05 nm, of Mo37P36", "note": "It has moments in r²SCAN, unlike the bulk in these runs. r²SCAN tends to overestimate a metal's moments, so they may be too large or spurious. The methods differ by over half on the largest moment, which is part of their spread. Its moments gain only 13 meV, on few k-points, and weren't checked on denser ones, which removed some such gains in other wires.", "r²SCAN": 0.424, "PBEsol": 0.415, "RPBE": 0.41}], "agreement": {"margin": 0.02, "all methods": {"on_each_member's_sign": {"agree": 6, "disagree": 0, "too_close_to_tell": 1}, "on_each_pair's_order": {"agree": 19, "disagree": 1, "too_close_to_tell": 1}}, "PBEsol against r²SCAN": {"on_each_member's_sign": {"agree": 6, "disagree": 0, "too_close_to_tell": 1}, "on_each_pair's_order": {"agree": 19, "disagree": 1, "too_close_to_tell": 1}, "mean_difference": 0.0798, "mean_absolute_difference_as_percent_of_the_mean_size": 21.4, "mean_absolute_difference_in_changes_between_members_as_percent_of_their_mean_size": 41.1}, "RPBE against r²SCAN": {"on_each_member's_sign": {"agree": 6, "disagree": 0, "too_close_to_tell": 1}, "on_each_pair's_order": {"agree": 19, "disagree": 1, "too_close_to_tell": 1}, "mean_difference": 0.0483, "mean_absolute_difference_as_percent_of_the_mean_size": 13.6, "mean_absolute_difference_in_changes_between_members_as_percent_of_their_mean_size": 28.0}, "PBEsol+SOC against r²SCAN": {"on_each_member's_sign": {"agree": 4, "disagree": 0, "too_close_to_tell": 1}, "on_each_pair's_order": {"agree": 10, "disagree": 0}, "mean_difference": 0.0677, "mean_absolute_difference_as_percent_of_the_mean_size": 17.9, "mean_absolute_difference_in_changes_between_members_as_percent_of_their_mean_size": 25.7}}}, {"quantity": "the excess energy over the bulk and any surplus element, for the nominal surface, in J/m²", "methods_and_checks": [{"for": ["0.48 nm, of Mo2P2", "0.59 nm, of Mo3P3", "0.76 nm, of Mo5P5", "1.18 nm, of Mo12P12", "1.56 nm, of Mo21P21"], "about": "Plane-wave DFT in VASP, for perfect, free-standing cuts through the crystal, relaxed in r²SCAN in their shortest repeat, and scaled to each other method's lattice. PBEsol+SOC has spin–orbit coupling. Sizes are nominal. The ballistic conductance counts the open channels at 300 K, and isn't a resistivity. It hasn't been checked against measurements."}, {"for": ["0.96 nm, of Mo8P8", "2.05 nm, of Mo37P36"], "about": "Plane-wave DFT in VASP, for perfect, free-standing cuts through the crystal, relaxed in r²SCAN in their shortest repeat, and scaled to each other method's lattice. Sizes are nominal. The ballistic conductance counts the open channels at 300 K, and isn't a resistivity. It hasn't been checked against measurements."}], "members": [{"member": "0.48 nm, of Mo2P2", "note": "An atom moved by 1.1 Å from the ideal cut, so this has partly rebuilt itself, and may no longer have the named faces or the crystal's packing. In r²SCAN, PBEsol, RPBE and PBEsol+SOC it has a gap, so only thermal carriers conduct, and their number is very unsure, as these functionals usually underestimate gaps. The work function is then counted from within that gap.", "r²SCAN": 2.21, "PBEsol": 2.4, "RPBE": 1.83}, {"member": "0.59 nm, of Mo3P3", "note": "In PBEsol, RPBE and PBEsol+SOC the conductance changes by over half within 0.1 eV of the chemical potential, so a small error in the levels would move it much.", "r²SCAN": 1.86, "PBEsol": 2.07, "RPBE": 1.52}, {"member": "0.76 nm, of Mo5P5", "note": "It has moments in r²SCAN, unlike the bulk in these runs. r²SCAN tends to overestimate a metal's moments, so they may be too large or spurious. The methods differ by over half on the largest moment, which is part of their spread. In r²SCAN two starts ended in different states of the spins, and this is the lowest that we found. PBEsol's state has some spin, which PBEsol+SOC leaves out, so their difference needn't have the size, or even the sign, of spin–orbit coupling's own effect.", "r²SCAN": 2.08, "PBEsol": 2.28, "RPBE": 1.71}, {"member": "0.96 nm, of Mo8P8", "note": "It has moments in r²SCAN, unlike the bulk in these runs. r²SCAN tends to overestimate a metal's moments, so they may be too large or spurious. The methods differ by over half on the largest moment, which is part of their spread.", "r²SCAN": 2.3, "PBEsol": 2.51, "RPBE": 1.95}, {"member": "1.18 nm, of Mo12P12", "note": "It has moments in r²SCAN, unlike the bulk in these runs. r²SCAN tends to overestimate a metal's moments, so they may be too large or spurious. The methods differ by over half on the largest moment, which is part of their spread. In r²SCAN two starts ended in different states of the spins, and this is the lowest that we found. ", "r²SCAN": 2.38, "PBEsol": 2.54, "RPBE": 2.02}, {"member": "1.56 nm, of Mo21P21", "note": "It has moments in r²SCAN, unlike the bulk in these runs. r²SCAN tends to overestimate a metal's moments, so they may be too large or spurious. The methods differ by over half on the largest moment, which is part of their spread. Its moments gain only 24 meV, on few k-points, and weren't checked on denser ones, which removed some such gains in other wires. PBEsol's state has some spin, which PBEsol+SOC leaves out, so their difference needn't have the size, or even the sign, of spin–orbit coupling's own effect.", "r²SCAN": 2.39, "PBEsol": 2.55, "RPBE": 2.03}, {"member": "2.05 nm, of Mo37P36", "note": "It has moments in r²SCAN, unlike the bulk in these runs. r²SCAN tends to overestimate a metal's moments, so they may be too large or spurious. The methods differ by over half on the largest moment, which is part of their spread. Its moments gain only 13 meV, on few k-points, and weren't checked on denser ones, which removed some such gains in other wires.", "r²SCAN": 2.42, "PBEsol": 2.57, "RPBE": 2.05}], "agreement": {"margin": 0.03, "all methods": {"on_each_member's_sign": {"agree": 7, "disagree": 0}, "on_each_pair's_order": {"agree": 17, "disagree": 0, "too_close_to_tell": 4}}, "PBEsol against r²SCAN": {"on_each_member's_sign": {"agree": 7, "disagree": 0}, "on_each_pair's_order": {"agree": 17, "disagree": 0, "too_close_to_tell": 4}, "mean_difference": 0.183, "mean_absolute_difference_as_percent_of_the_mean_size": 8.2, "mean_absolute_difference_in_changes_between_members_as_percent_of_their_mean_size": 13.0}, "RPBE against r²SCAN": {"on_each_member's_sign": {"agree": 7, "disagree": 0}, "on_each_pair's_order": {"agree": 18, "disagree": 0, "too_close_to_tell": 3}, "mean_difference": -0.361, "mean_absolute_difference_as_percent_of_the_mean_size": 16.2, "mean_absolute_difference_in_changes_between_members_as_percent_of_their_mean_size": 6.9}}}]}